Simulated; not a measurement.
{"series": "Adsorption of the radicals CH3, NH2, OH and F on aminated monoclinic HfO₂(001), with 3.8 bridging NH₂ and 3.8 bridging OH per nm²", "what_changes": "the element", "about": "These values are gathered from the members' own records, and the series may have further members that aren't given here. A pair of members is compared in the methods that have both. The methods disagree on it if two put it in opposite orders, each by more than any stated margin, and it's otherwise too close to tell if one is within that margin. Signs are counted likewise. A percentage is null where the mean size is within the margin. Agreement between methods doesn't show that they're right.", "quantities": [{"quantity": "adsorption energy, in eV", "methods_and_checks": ["Plane-wave PAW DFT, with one adsorbate in a periodic slab's cell. A learned potential proposed the poses, r²SCAN+rVV10 relaxed the best, and the other functionals took its lowest structure, which they relaxed again on metals and left as it was elsewhere, so another form may be lower in them. Each value is for the lowest structure found in which the adsorbate stays whole, counted from the clean slab and the free adsorbate, and is negative for binding. A member that reacted in every start, or in effect in its lowest structure, is missing. Reactions weren't searched for and no barrier was calculated, so a member with no remark on a lower product may be only metastable too. Members can also differ in their cell, as each one's coverage shows, and unlike surfaces in their slab's thickness and in how fully they're ended."], "members": [{"member": "NH2", "note": "0.9 per nm²; N bonded to the surface's Hf at 2.25 Å; counted from a metastable form of the clean slab; its class is unchecked against measurements", "r²SCAN+rVV10": -1.07, "rev-vdW-DF2": -1.14, "RPBE-D3": -0.97, "HSE06-D3": -0.89, "ωB97M-V": -0.85}, {"member": "OH", "note": "0.9 per nm²; O bonded to the surface's Hf at 2.11 Å; counted from a metastable form of the clean slab; its class is unchecked against measurements", "r²SCAN+rVV10": -1.6, "rev-vdW-DF2": -1.71, "RPBE-D3": -1.48, "HSE06-D3": -1.27, "ωB97M-V": -1.23}, {"member": "F", "note": "0.9 per nm²; F bonded to the surface's Hf at 2.13 Å, with 1 Hf–N bond of the slab opened; counted from a metastable form of the clean slab; its class is unchecked against measurements", "r²SCAN+rVV10": -3.31, "rev-vdW-DF2": -3.33, "RPBE-D3": -2.95, "HSE06-D3": -2.9, "ωB97M-V": -3.01}], "agreement": {"margin": 0.05, "all methods": {"on_each_member's_sign": {"agree": 3, "disagree": 0}, "on_each_pair's_order": {"agree": 3, "disagree": 0}}, "rev-vdW-DF2 against r²SCAN+rVV10": {"on_each_member's_sign": {"agree": 3, "disagree": 0}, "on_each_pair's_order": {"agree": 3, "disagree": 0}, "mean_difference": -0.0667, "mean_absolute_difference_as_percent_of_the_mean_size": 3.3, "mean_absolute_difference_in_changes_between_members_as_percent_of_their_mean_size": 4.0}, "RPBE-D3 against r²SCAN+rVV10": {"on_each_member's_sign": {"agree": 3, "disagree": 0}, "on_each_pair's_order": {"agree": 3, "disagree": 0}, "mean_difference": 0.193, "mean_absolute_difference_as_percent_of_the_mean_size": 9.7, "mean_absolute_difference_in_changes_between_members_as_percent_of_their_mean_size": 11.6}, "HSE06-D3 against r²SCAN+rVV10": {"on_each_member's_sign": {"agree": 3, "disagree": 0}, "on_each_pair's_order": {"agree": 3, "disagree": 0}, "mean_difference": 0.307, "mean_absolute_difference_as_percent_of_the_mean_size": 15.4, "mean_absolute_difference_in_changes_between_members_as_percent_of_their_mean_size": 10.3}, "ωB97M-V against r²SCAN+rVV10": {"on_each_member's_sign": {"agree": 3, "disagree": 0}, "on_each_pair's_order": {"agree": 3, "disagree": 0}, "mean_difference": 0.297, "mean_absolute_difference_as_percent_of_the_mean_size": 14.9, "mean_absolute_difference_in_changes_between_members_as_percent_of_their_mean_size": 6.7}}}]}